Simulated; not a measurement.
{"formula": "LaMg2Ge", "space_group": "P4/mmm", "property": "Bader charges", "method": {"name": "r²SCAN, with Bader's analysis of the density", "program": "our DFT code", "known_error": "In our tests on over 100 crystals, our DFT code's and VASP's mean charges of an element differed by 0.01 e in the median, and by about 0.3 e at most, in perchlorates, where our DFT code's match a calculation with all the electrons."}, "notes": ["A Bader charge is not an oxidation state: in a salt it's usually smaller, and in an alloy it also counts how the atoms share the space.", "Our own script averages the atoms' charges, and gives any maximum of the density on a bond between two like atoms of a non-metal or metalloid to those atoms.", "Electrons between the atoms, as in an electride, count as an atom's unless the density has a maximum there."], "values": {"mean_charges_e": {"La": 1.04, "Mg": 0.51, "Ge": -2.07}, "mean_basin_volumes_Å3": {"La": 25.6, "Mg": 17.3, "Ge": 39.1}}, "structure": {"cell": {"a": 4.481, "c": 4.943}, "sites": [["La", "1a", 0, 0, 0], ["Mg", "2e", 0, 0.5, 0.5], ["Ge", "1c", 0.5, 0.5, 0]], "relaxed_in": "r²SCAN", "starting_structure": "a guess, made by putting other elements into a known structure and scaling its cell"}, "ground_state": {"method": "r²SCAN", "program": "our DFT code", "energy_above_hull_meV_per_atom": 184, "magnetic_order": "none"}, "run_times": {"this_property": ["Our DFT code, r²SCAN single point with Bader charges (4 atoms, 2,178 k-points): 17 s on 4 vCPUs (AMD EPYC)."]}}